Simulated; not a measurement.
{"material": "Pm-3m CsBr(110) on R-3 ZnTiO₃(10-14)", "family": "junctions of semiconductors and insulators", "design": {"substrate": "ZnTiO3", "film": "CsBr", "fit": 1}, "method": "One abrupt interface between two stoichiometric slabs in vacuum, at 0 K, with the film strained to the substrate. Indices are on the axes of each space group's standard setting. Each crystal was relaxed beforehand in r²SCAN+rVV10 in VASP. The learned potential PET-MAD ranked its faces and endings, and with D3 chose the arrangement, and but for magnetic metals and some other magnets set the film's thinning and inner displacements and each slab's far face, which DFT holds as they are. r²SCAN+rVV10 in our DFT code (PAW, 480 eV, dipole correction) relaxed up to 6 Å on each side of the interface, and the same atoms of each slab alone, for up to three pairs of endings. The values are those of the pair with the highest work of separation less the cost of its two cuts, which is the potential's less what the bare slabs gain in DFT. Band edges are those of the unstrained bulk crystals in HSE06, plus any spin–orbit shift from r²SCAN in VASP, lined up by the atoms' potentials in each slab's middle, and followed to the interface along any field there.", "check_against_measurements": {"summary": "The valence offsets were compared with published measurements on 103 pairs, whatever face was measured, and the conduction offsets on 40, many of them derived from measured gaps. They were 0.91 and 0.93 eV off (root mean square). Half of the valence offsets were within 0.38 eV, but 19 missed by over 1 eV, and the worst by 3.9 eV. Sorted afterwards, those with a face that is said to be made neutral by a partly filled plane, or with a warning of a field, did no better than predicting no change, and those with a gap of over 6 eV were about 1.2 eV off. The work and the dipole are unchecked. About a fifth of the library was added after this comparison: most of its magnets, ordered alloys and semimetals, every crystal of over 24 atoms, and those with Pr, Nd or a noble gas.", "properties": {"valence offset": {"bar": "missed, with a mean error in a change of 0.92 eV, against a bar of 0.35 and 1.76 for predicting no change", "least_change_taken_as_resolved": "0.95 eV"}, "conduction offset": {"bar": "missed, with a mean error in a change of 0.70 eV, against a bar of 0.35 and 1.42 for predicting no change", "least_change_taken_as_resolved": "0.95 eV"}}}, "known_limit": "Our DFT code often warns that a k-mesh, which is shifted off Γ, lacks the crystal's symmetry. For 107 bulk crystals with that warning, the HSE06 gaps were within 0.1 eV of VASP's. Its effect on the slabs is untested.", "warnings": ["Nothing tests how far the two crystals would react in time, or whether this interface could be grown. Other faces, endings or oxygen contents can give very different values."], "caution": "Some of these results are doubtful; see the notes after them.", "substrate": {"formula": "ZnTiO3", "space_group": "R-3", "lattice_lengths_A": [5.069, 5.069, 13.822], "face": "(10-14)", "cells_in_the_ending": 1, "outer_planes_before_relaxing": "O, O₂ at 0.7 Å, ZnTi at 1.1 Å, ZnTi at 1.5 Å (the cut goes through a plane of O₂, and leaves it partly filled, with O)", "on_the_relaxed_bare_face": "each element's outermost atom lies at a depth of 0.0 Å for O, 1.0 Å for Ti and 1.1 Å for Zn", "hse06_gap_eV": 4.76, "r2scan_rvv10_gap_without_spin_orbit_coupling_eV": 3.45, "spin_orbit_coupling_included": true, "bare_ionisation_energy_eV": 8.35, "bare_electron_affinity_eV": 3.59}, "film": {"formula": "CsBr", "space_group": "Pm-3m", "lattice_lengths_A": [4.271, 4.271, 4.271], "face": "(110)", "cells_in_the_ending": 1, "outer_planes_before_relaxing": "CsBr, CsBr at 3.0 Å", "on_the_relaxed_bare_face": "each element's outermost atom lies at a depth of 0.0 Å for Br and 0.0 Å for Cs", "note": "The lattice lengths are the unstrained crystal's, and the bare levels the strained film's.", "hse06_gap_eV": 5.57, "r2scan_rvv10_gap_without_spin_orbit_coupling_eV": 5.26, "spin_orbit_coupling_included": true, "bare_ionisation_energy_eV": 6.06, "bare_electron_affinity_eV": 0.5}, "fit": "3 cells of CsBr(110) on 2 of ZnTiO₃(10-14), with [1-11] along [20-2-1], in 75.5 Å² and 176 atoms; the film is strained by +0.7% and −3.1% in the plane and +0.7% along its normal", "values": {"valence_offset_eV": 0.77, "conduction_offset_eV": 1.57, "work_of_separation_J_per_m2": 0.49, "shortest_distance_across_A": 2.58, "interface_dipole_eV": -1.52, "alignment": "staggered (type II), with the lower conduction edge in ZnTiO₃ and the higher valence edge in CsBr"}, "standard_errors": {}, "definitions": {"valence_offset_eV": "The film's valence edge less the substrate's.", "conduction_offset_eV": "The film's conduction edge less the substrate's.", "work_of_separation_J_per_m2": "The energy to part the interface into two relaxed slabs, with the film still strained.", "shortest_distance_across_A": "The shortest distance between an atom of the substrate and one of the film.", "interface_dipole_eV": "How far joining raises the film's levels against the substrate's, from where a common vacuum level puts them."}, "search": ["the learned potential PET-MAD, with D3's dispersion, relaxed 32 placings, and has a work of separation of 0.49 J/m² for this one", "ZnTiO₃ ends, before relaxing and in one cell of its face, in O, O₂ at 0.7 Å, ZnTi at 1.1 Å, ZnTi at 1.5 Å (the cut goes through a plane of O₂, and leaves it partly filled, with O)", "CsBr ends, before relaxing and in one cell of its face, in CsBr, CsBr at 3.0 Å"], "other_endings": [], "bonding": "shortest distance across 2.58 Å (Br–Zn, the film's atom first); contacts within 1.17 times their covalent radii and 0.7 Å of both atoms' shortest: Br–Zn 2.6 per nm² at 2.58–2.83 Å, Cs–O 6.6 per nm² at 2.91–3.17 Å, Br–Ti 1.3 per nm² at 3.14 Å, Cs–Zn 1.3 per nm² at 3.41 Å", "structure": {"cell_A": [[0.0, 7.449, 0.0], [-10.139, 0.0, 0.0], [0.0, 0.0, 50.4]], "symbols": "O O O Ti Zn Zn Ti O O O O O O Ti Zn Zn Ti O O O O O O Ti Zn Zn Ti O O O O O O Ti Zn Zn Ti O O O O O O Ti Zn Zn Ti O O O O O O Ti Zn Zn Ti O O O O O O Ti Zn Zn Ti O O O O O O Ti Zn Zn Ti O O O O O O Ti Zn Zn Ti O O O O O O Ti Zn Zn Ti O O O O O O Ti Zn Zn Ti O O O O O O Ti Zn Zn Ti O O O O O O Ti Zn Zn Ti O O O O O O Ti Zn Zn Ti O O O Cs Br Cs Br Cs Br Cs Br Cs Br Cs Br Cs Br Cs Br Cs Br Cs Br Cs Br Cs Br Cs Br Cs Br Cs Br Cs Br Cs Br Cs Br", "substrate_atoms": 140, "positions_from_the_learned_potential_A": [[-1.58, 0.07, 7.05], [-0.71, 4.83, 7.74], [-4.32, 1.16, 7.74], [-5.32, 6.61, 8.01], [-5.19, 2.86, 8.21], [-2.48, 4.57, 8.6], [-2.69, 0.66, 8.35], [-3.49, 6.26, 8.56], [-1.97, 2.45, 8.75], [-1.08, 7.14, 9.54], [-4.1, 3.59, 9.71], [-3.29, 0.89, 10.41], [-1.72, 4.52, 10.52], [-2.57, 2.58, 10.72], [-2.56, 6.35, 10.83], [-5.11, 0.45, 11.1], [-5.09, 4.13, 11.21], [-0.88, 2.24, 11.43], [-4.37, 5.84, 11.51], [-3.54, 3.18, 12.22], [-1.55, 7.0, 12.42], [-0.7, 4.36, 13.14], [-4.22, 0.5, 13.17], [-5.07, 6.08, 13.45], [-5.07, 2.29, 13.53], [-2.53, 3.91, 13.84], [-2.53, 0.12, 13.92], [-3.39, 5.7, 14.19], [-1.83, 1.84, 14.23], [-0.98, 6.65, 14.94], [-4.09, 3.0, 15.14], [-3.23, 0.36, 15.86], [-1.68, 3.95, 15.89], [-2.53, 2.08, 16.17], [-2.53, 5.74, 16.24], [-5.07, 7.36, 16.56], [-5.07, 3.57, 16.63], [-0.85, 1.7, 16.91], [-4.37, 5.29, 16.94], [-3.52, 2.65, 17.66], [-1.55, 6.45, 17.85], [-0.7, 3.81, 18.57], [-4.22, 7.4, 18.6], [-5.07, 5.53, 18.88], [-5.07, 1.74, 18.96], [-2.53, 3.36, 19.27], [-2.53, 7.02, 19.35], [-3.39, 5.15, 19.62], [-1.83, 1.29, 19.66], [-0.98, 6.11, 20.37], [-4.07, 2.47, 20.58], [-3.23, 7.25, 21.3], [-1.67, 3.41, 21.38], [-2.51, 1.51, 21.57], [-2.47, 5.22, 21.72], [-5.05, 6.73, 21.9], [-5.05, 3.06, 22.07], [-0.84, 1.15, 22.31], [-4.28, 4.73, 22.44], [-3.54, 2.01, 23.08], [-1.49, 5.98, 23.32], [-0.57, 3.23, 24.03], [-4.05, 6.79, 24.35], [-4.88, 4.92, 24.46], [-5.08, 1.03, 24.13], [-2.4, 2.77, 24.46], [-2.26, 6.57, 24.91], [-3.32, 4.33, 25.18], [-1.81, 0.87, 25.07], [-0.89, 5.53, 25.76], [-6.65, 0.07, 7.05], [-5.78, 4.83, 7.74], [-9.39, 1.16, 7.74], [-0.25, 6.61, 8.01], [-0.13, 2.86, 8.21], [-7.55, 4.57, 8.6], [-7.76, 0.66, 8.35], [-8.56, 6.26, 8.56], [-7.04, 2.45, 8.75], [-6.15, 7.14, 9.54], [-9.17, 3.59, 9.71], [-8.35, 0.89, 10.41], [-6.78, 4.52, 10.52], [-7.64, 2.58, 10.72], [-7.63, 6.35, 10.83], [-0.04, 0.45, 11.1], [-0.02, 4.13, 11.21], [-5.95, 2.24, 11.43], [-9.44, 5.84, 11.51], [-8.61, 3.18, 12.22], [-6.62, 7.0, 12.42], [-5.77, 4.36, 13.14], [-9.29, 0.5, 13.17], [-10.14, 6.08, 13.45], [-10.14, 2.29, 13.53], [-7.6, 3.91, 13.84], [-7.6, 0.12, 13.92], [-8.46, 5.7, 14.19], [-6.9, 1.84, 14.23], [-6.05, 6.65, 14.94], [-9.16, 3.0, 15.14], [-8.3, 0.36, 15.86], [-6.75, 3.95, 15.89], [-7.6, 2.08, 16.17], [-7.6, 5.74, 16.24], [-10.14, 7.36, 16.56], [-10.14, 3.57, 16.63], [-5.92, 1.7, 16.91], [-9.44, 5.29, 16.94], [-8.59, 2.65, 17.66], [-6.62, 6.45, 17.85], [-5.77, 3.81, 18.57], [-9.29, 7.4, 18.6], [-10.14, 5.53, 18.88], [-10.14, 1.74, 18.96], [-7.6, 3.36, 19.27], [-7.6, 7.02, 19.35], [-8.46, 5.15, 19.62], [-6.9, 1.29, 19.66], [-6.07, 6.08, 20.35], [-9.14, 2.45, 20.58], [-8.3, 7.27, 21.29], [-6.72, 3.41, 21.35], [-7.59, 1.52, 21.59], [-7.61, 5.18, 21.64], [-10.12, 6.81, 22.0], [-10.11, 3.04, 22.09], [-5.88, 1.11, 22.25], [-9.42, 4.76, 22.35], [-8.54, 2.08, 23.11], [-6.49, 5.93, 23.15], [-5.68, 3.2, 24.05], [-9.18, 6.86, 24.14], [-10.0, 5.01, 24.36], [-10.06, 1.16, 24.44], [-7.5, 2.76, 24.72], [-7.35, 6.45, 24.64], [-8.36, 4.57, 25.03], [-6.78, 0.73, 25.04], [-6.05, 5.58, 25.7], [-4.25, 5.27, 43.33], [-4.25, 1.54, 43.35], [-2.57, 2.79, 40.3], [-2.57, 6.51, 40.31], [-4.25, 5.26, 37.24], [-0.87, 4.02, 37.24], [-2.56, 2.78, 34.2], [-2.56, 6.5, 34.2], [-4.26, 5.27, 31.08], [-0.83, 3.98, 31.04], [-2.53, 3.09, 27.86], [-2.61, 6.79, 28.07], [-0.87, 0.3, 43.33], [-0.87, 4.02, 43.35], [-9.33, 5.27, 40.3], [-9.33, 1.54, 40.31], [-0.87, 0.3, 37.24], [-7.63, 6.5, 37.24], [-9.32, 5.26, 34.2], [-9.32, 1.54, 34.2], [-0.93, 0.3, 31.09], [-7.69, 6.58, 31.14], [-9.19, 5.28, 28.0], [-9.2, 1.79, 26.8], [-7.63, 2.78, 43.33], [-7.63, 6.5, 43.35], [-5.95, 0.3, 40.3], [-5.95, 4.03, 40.31], [-7.63, 2.78, 37.24], [-4.25, 1.54, 37.24], [-5.94, 0.3, 34.2], [-5.94, 4.02, 34.2], [-7.59, 2.77, 31.25], [-4.23, 1.52, 31.26], [-5.95, 0.19, 27.98], [-5.97, 3.73, 28.39]], "relaxed_positions_A": [[-1.58, 0.07, 7.05], [-0.71, 4.83, 7.74], [-4.32, 1.16, 7.74], [-5.32, 6.61, 8.01], [-5.19, 2.86, 8.21], [-2.48, 4.57, 8.6], [-2.69, 0.66, 8.35], [-3.49, 6.26, 8.56], [-1.97, 2.45, 8.75], [-1.08, 7.14, 9.54], [-4.1, 3.59, 9.71], [-3.29, 0.89, 10.41], [-1.72, 4.52, 10.52], [-2.57, 2.58, 10.72], [-2.56, 6.35, 10.83], [-5.11, 0.45, 11.1], [-5.09, 4.13, 11.21], [-0.88, 2.24, 11.43], [-4.37, 5.84, 11.51], [-3.54, 3.18, 12.22], [-1.55, 7.0, 12.42], [-0.7, 4.36, 13.14], [-4.22, 0.5, 13.17], [-5.07, 6.08, 13.45], [-5.07, 2.29, 13.53], [-2.53, 3.91, 13.84], [-2.53, 0.12, 13.92], [-3.39, 5.7, 14.19], [-1.83, 1.84, 14.23], [-0.98, 6.65, 14.94], [-4.09, 3.0, 15.14], [-3.23, 0.36, 15.86], [-1.68, 3.95, 15.89], [-2.53, 2.08, 16.17], [-2.53, 5.74, 16.24], [-5.07, 7.36, 16.56], [-5.07, 3.57, 16.63], [-0.85, 1.7, 16.91], [-4.37, 5.29, 16.94], [-3.52, 2.65, 17.66], [-1.55, 6.45, 17.85], [-0.7, 3.81, 18.57], [-4.22, 7.4, 18.6], [-5.07, 5.53, 18.88], [-5.07, 1.74, 18.96], [-2.53, 3.36, 19.27], [-2.53, 7.02, 19.35], [-3.39, 5.15, 19.62], [-1.83, 1.29, 19.66], [-0.98, 6.11, 20.37], [-4.07, 2.47, 20.58], [-3.23, 7.25, 21.3], [-1.67, 3.41, 21.37], [-2.51, 1.51, 21.58], [-2.47, 5.22, 21.72], [-5.04, 6.73, 21.91], [-5.05, 3.06, 22.08], [-0.84, 1.15, 22.31], [-4.28, 4.73, 22.44], [-3.54, 2.02, 23.08], [-1.5, 5.97, 23.32], [-0.58, 3.23, 24.03], [-4.06, 6.79, 24.32], [-4.89, 4.93, 24.47], [-5.08, 1.05, 24.15], [-2.4, 2.78, 24.48], [-2.28, 6.55, 24.91], [-3.32, 4.35, 25.18], [-1.82, 0.86, 25.05], [-0.9, 5.52, 25.76], [-6.65, 0.07, 7.05], [-5.78, 4.83, 7.74], [-9.39, 1.16, 7.74], [-0.25, 6.61, 8.01], [-0.13, 2.86, 8.21], [-7.55, 4.57, 8.6], [-7.76, 0.66, 8.35], [-8.56, 6.26, 8.56], [-7.04, 2.45, 8.75], [-6.15, 7.14, 9.54], [-9.17, 3.59, 9.71], [-8.35, 0.89, 10.41], [-6.78, 4.52, 10.52], [-7.64, 2.58, 10.72], [-7.63, 6.35, 10.83], [-0.04, 0.45, 11.1], [-0.02, 4.13, 11.21], [-5.95, 2.24, 11.43], [-9.44, 5.84, 11.51], [-8.61, 3.18, 12.22], [-6.62, 7.0, 12.42], [-5.77, 4.36, 13.14], [-9.29, 0.5, 13.17], [-10.14, 6.08, 13.45], [-10.14, 2.29, 13.53], [-7.6, 3.91, 13.84], [-7.6, 0.12, 13.92], [-8.46, 5.7, 14.19], [-6.9, 1.84, 14.23], [-6.05, 6.65, 14.94], [-9.16, 3.0, 15.14], [-8.3, 0.36, 15.86], [-6.75, 3.95, 15.89], [-7.6, 2.08, 16.17], [-7.6, 5.74, 16.24], [-10.14, 7.36, 16.56], [-10.14, 3.57, 16.63], [-5.92, 1.7, 16.91], [-9.44, 5.29, 16.94], [-8.59, 2.65, 17.66], [-6.62, 6.45, 17.85], [-5.77, 3.81, 18.57], [-9.29, 7.4, 18.6], [-10.14, 5.53, 18.88], [-10.14, 1.74, 18.96], [-7.6, 3.36, 19.27], [-7.6, 7.02, 19.35], [-8.46, 5.15, 19.62], [-6.9, 1.29, 19.66], [-6.06, 6.08, 20.35], [-9.14, 2.45, 20.58], [-8.3, 7.27, 21.29], [-6.72, 3.41, 21.34], [-7.59, 1.52, 21.6], [-7.61, 5.18, 21.65], [-10.12, 6.81, 22.01], [-10.11, 3.04, 22.09], [-5.88, 1.12, 22.25], [-9.42, 4.76, 22.35], [-8.54, 2.08, 23.11], [-6.5, 5.93, 23.16], [-5.69, 3.2, 24.05], [-9.19, 6.86, 24.13], [-10.0, 5.01, 24.36], [-10.07, 1.17, 24.44], [-7.51, 2.76, 24.74], [-7.36, 6.45, 24.65], [-8.36, 4.58, 25.03], [-6.79, 0.73, 25.03], [-6.05, 5.59, 25.7], [-4.26, 5.27, 43.27], [-4.26, 1.54, 43.28], [-2.58, 2.79, 40.23], [-2.58, 6.52, 40.25], [-4.26, 5.27, 37.18], [-0.88, 4.03, 37.18], [-2.57, 2.79, 34.14], [-2.57, 6.51, 34.14], [-4.27, 5.27, 31.06], [-0.84, 4.0, 30.99], [-2.55, 3.09, 27.87], [-2.64, 6.79, 28.03], [-0.88, 0.31, 43.27], [-0.88, 4.03, 43.28], [-9.34, 5.28, 40.23], [-9.34, 1.55, 40.25], [-0.88, 0.3, 37.18], [-7.64, 6.51, 37.18], [-9.33, 5.27, 34.14], [-9.33, 1.54, 34.14], [-0.95, 0.3, 31.08], [-7.69, 6.57, 31.09], [-9.2, 5.29, 28.0], [-9.2, 1.79, 26.79], [-7.64, 2.79, 43.27], [-7.64, 6.51, 43.28], [-5.96, 0.31, 40.23], [-5.96, 4.03, 40.25], [-7.64, 2.79, 37.18], [-4.26, 1.54, 37.18], [-5.95, 0.3, 34.14], [-5.95, 4.03, 34.14], [-7.6, 2.78, 31.21], [-4.24, 1.53, 31.19], [-5.95, 0.19, 27.99], [-5.98, 3.75, 28.34]], "largest_force_eV_per_A": 0.067}, "notes_on_the_results": {"warnings": ["ZnTiO₃'s bare levels, and so the dipole, are those of its partly filled plane, and may be far from a real surface's. So may the line-up, where the crystals hardly bond.", "The joined cell has rearranged, moving an atom of Br in CsBr by 1.3 Å, and another search could end elsewhere."]}, "run_times": ["structure search with the learned potential PET-MAD and D3 (176 atoms): 277 s on 16 vCPUs (AMD EPYC).", "r²SCAN+rVV10 potentials and edges of a bulk crystal in our DFT code, 2 runs (2 to 10 atoms): 4 to 10 s each on 16 vCPUs (AMD EPYC, Intel Xeon).", "HSE06 band edges of a bulk crystal in our DFT code, 2 runs (2 to 10 atoms): 6 to 10 s each on 16 vCPUs (AMD EPYC).", "r²SCAN+rVV10 relaxation of a slab in our DFT code, 3 runs (36 to 176 atoms): 17 to 271 s each on 16 vCPUs (Intel Xeon).", "r²SCAN+rVV10 single point of a slab in our DFT code, 3 runs (36 to 176 atoms): 21 to 272 s each on 16 vCPUs (Intel Xeon)."]}